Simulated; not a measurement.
{"series": "Reactions with GeH2 in the gas: insertion, at a precursor's CH3", "what_changes": "the precursor, which may be a fragment of one or the product of its earlier exchanges, and may never have been made", "about": "These values are gathered from the members' own records, and the series may have further members that aren't given here. A pair of members is compared in the methods that have both. The methods disagree on it if two put it in opposite orders, each by more than any stated margin, and it's otherwise too close to tell if one is within that margin. Signs are counted likewise. A percentage is null where the mean size is within the margin. Agreement between methods doesn't show that they're right.", "quantities": [{"quantity": "the reaction's enthalpy at 298 K, in kJ/mol", "methods_and_checks": ["Single points in def2-TZVPD in PySCF, on ωB97X-D3(BJ) structures (or in a few cases ωB97X-V's) that the learned potential OrbMol-v2 proposed, with harmonic thermal terms. Each is one reaction of free molecules in the gas, which was listed by rule, and the pair may react faster in another way. Against measurements on small molecules, ωB97M-V missed three of our five marks. Its reaction enthalpies are off by 7 kJ/mol on average (8%) in 27 cases with no transition metal, which passed, and by 20 (24%) in 14 with one, which missed. Its 16 rates of abstraction are off threefold on average, which passed. Its 12 other rates are off twentyfold, and their changes between like cases by 106%, which missed. The worst are its only two of transition metals: Ti(NMe2)4 with NH3 is ten million times too slow, for no known reason, and Fe(CO)4 with H2, which changes spin, 20,000 times too fast. Its 20 activation energies are off by 7 kJ/mol (42%), which missed. In that order CCSD(T), which lacks that Ti case, is off by 6%, 16%, elevenfold, eightfold and 21%. Four more cases have no calculated rate. Nearly all the rates are of silanes and germanes, and none is of Mo, W, Ru, Rh or Ir, nor of an exchange between centres, a silylation, an addition to an oxo or a transfer of O."], "members": [{"member": "Al(CH3)2Cl + GeH2 → Al(GeH2CH3)(CH3)Cl", "note": "Its own record has doubts.", "ωB97M-V": -151.9, "PW6B95-D3(BJ)": -159.2, "PBE0-D3(BJ)": -177.1, "r²SCAN-D4": -177.2}, {"member": "Al(CH3CH(CH3)O)(CH3)2 + GeH2 → Al(CH3CH(CH3)O)(GeH2CH3)(CH3)", "note": "Its own record has doubts.", "ωB97M-V": -155.6, "PW6B95-D3(BJ)": -163.2, "PBE0-D3(BJ)": -180.3, "r²SCAN-D4": -180.7}, {"member": "AlH(CH3)2 + GeH2 → AlH(GeH2CH3)(CH3)", "note": "Its own record has doubts.", "ωB97M-V": -152.6, "PW6B95-D3(BJ)": -159.4, "PBE0-D3(BJ)": -177.7, "r²SCAN-D4": -178.3}, {"member": "B(CH3)3 + GeH2 → CH3B(CH3)GeH2CH3", "note": "Its own record has doubts.", "ωB97M-V": -117.7, "PW6B95-D3(BJ)": -120.4, "PBE0-D3(BJ)": -137.4, "r²SCAN-D4": -141.0}, {"member": "Ga(CH3)3 + GeH2 → Ga(GeH2CH3)(CH3)2", "note": "Its own record has doubts.", "ωB97M-V": -177.4, "PW6B95-D3(BJ)": -182.8, "PBE0-D3(BJ)": -199.1, "r²SCAN-D4": -202.0}, {"member": "In(CH3)3 + GeH2 → In(GeH2CH3)(CH3)2", "note": "Its own record has doubts.", "ωB97M-V": -202.4, "PW6B95-D3(BJ)": -207.9, "PBE0-D3(BJ)": -223.8, "r²SCAN-D4": -227.0}, {"member": "Pt(MeCp)(CH3)3 + GeH2 → Pt(GeH2CH3)(MeCp)(CH3)2 (MeCp is methylcyclopentadienyl, C6H7)", "note": "Its own record has doubts.", "ωB97M-V": -260.8, "PW6B95-D3(BJ)": -262.4, "PBE0-D3(BJ)": -275.8, "r²SCAN-D4": -274.7}, {"member": "Si(CH3)3(N(CH3)2) + GeH2 → CH3GeH2Si(CH3)2N(CH3)CH3", "note": "Its own record has doubts.", "ωB97M-V": -141.6, "PW6B95-D3(BJ)": -149.1, "PBE0-D3(BJ)": -166.6, "r²SCAN-D4": -167.7}, {"member": "Si(CH3)4 + GeH2 → CH3GeH2Si(CH3)2CH3", "note": "Its own record has doubts.", "ωB97M-V": -142.5, "PW6B95-D3(BJ)": -149.4, "PBE0-D3(BJ)": -167.3, "r²SCAN-D4": -167.9}, {"member": "SiCl(CH3)3 + GeH2 → CH3GeH2SiCl(CH3)CH3", "note": "Its own record has doubts.", "ωB97M-V": -137.7, "PW6B95-D3(BJ)": -144.9, "PBE0-D3(BJ)": -162.4, "r²SCAN-D4": -163.0}, {"member": "SiH(CH3)3 + GeH2 → CH3GeH2SiH(CH3)CH3", "note": "Its own record has doubts.", "ωB97M-V": -143.9, "PW6B95-D3(BJ)": -150.4, "PBE0-D3(BJ)": -168.4, "r²SCAN-D4": -169.4}, {"member": "Sn(CH3)4 + GeH2 → Sn(GeH2CH3)(CH3)3", "note": "Its own record has doubts.", "ωB97M-V": -193.3, "PW6B95-D3(BJ)": -199.0, "PBE0-D3(BJ)": -215.3, "r²SCAN-D4": -217.8}, {"member": "Ta(CH3)3Cl2 + GeH2 → Ta(GeH2CH3)(CH3)2Cl2", "note": "Its own record has doubts.", "ωB97M-V": -160.0, "PW6B95-D3(BJ)": -167.3, "PBE0-D3(BJ)": -181.9, "r²SCAN-D4": -182.8}], "agreement": {"margin": 4.0, "all methods": {"on_each_member's_sign": {"agree": 13, "disagree": 0}, "on_each_pair's_order": {"agree": 70, "disagree": 0, "too_close_to_tell": 8}}, "PW6B95-D3(BJ) against ωB97M-V": {"on_each_member's_sign": {"agree": 13, "disagree": 0}, "on_each_pair's_order": {"agree": 71, "disagree": 0, "too_close_to_tell": 7}, "mean_difference": -6.0, "mean_absolute_difference_as_percent_of_the_mean_size": 3.6, "mean_absolute_difference_in_changes_between_members_as_percent_of_their_mean_size": 5.0}, "PBE0-D3(BJ) against ωB97M-V": {"on_each_member's_sign": {"agree": 13, "disagree": 0}, "on_each_pair's_order": {"agree": 70, "disagree": 0, "too_close_to_tell": 8}, "mean_difference": -22.7, "mean_absolute_difference_as_percent_of_the_mean_size": 13.8, "mean_absolute_difference_in_changes_between_members_as_percent_of_their_mean_size": 7.9}, "r²SCAN-D4 against ωB97M-V": {"on_each_member's_sign": {"agree": 13, "disagree": 0}, "on_each_pair's_order": {"agree": 70, "disagree": 0, "too_close_to_tell": 8}, "mean_difference": -24.0, "mean_absolute_difference_as_percent_of_the_mean_size": 14.6, "mean_absolute_difference_in_changes_between_members_as_percent_of_their_mean_size": 6.6}}}, {"quantity": "the enthalpy of the fastest path's highest saddle over the free reactants at 298 K, in kJ/mol", "methods_and_checks": ["Single points in def2-TZVPD in PySCF, on ωB97X-D3(BJ) structures (or in a few cases ωB97X-V's) that the learned potential OrbMol-v2 proposed, with harmonic thermal terms. Each is one reaction of free molecules in the gas, which was listed by rule, and the pair may react faster in another way. Against measurements on small molecules, ωB97M-V missed three of our five marks. Its reaction enthalpies are off by 7 kJ/mol on average (8%) in 27 cases with no transition metal, which passed, and by 20 (24%) in 14 with one, which missed. Its 16 rates of abstraction are off threefold on average, which passed. Its 12 other rates are off twentyfold, and their changes between like cases by 106%, which missed. The worst are its only two of transition metals: Ti(NMe2)4 with NH3 is ten million times too slow, for no known reason, and Fe(CO)4 with H2, which changes spin, 20,000 times too fast. Its 20 activation energies are off by 7 kJ/mol (42%), which missed. In that order CCSD(T), which lacks that Ti case, is off by 6%, 16%, elevenfold, eightfold and 21%. Four more cases have no calculated rate. Nearly all the rates are of silanes and germanes, and none is of Mo, W, Ru, Rh or Ir, nor of an exchange between centres, a silylation, an addition to an oxo or a transfer of O."], "members": [{"member": "Pt(MeCp)(CH3)3 + GeH2 → Pt(GeH2CH3)(MeCp)(CH3)2 (MeCp is methylcyclopentadienyl, C6H7)", "note": "Its own record has doubts.", "ωB97M-V": -3.7, "PW6B95-D3(BJ)": -15.9, "PBE0-D3(BJ)": -35.1, "r²SCAN-D4": -50.0}, {"member": "Si(CH3)3(N(CH3)2) + GeH2 → CH3GeH2Si(CH3)2N(CH3)CH3", "note": "Its own record has doubts.", "ωB97M-V": 52.7, "PW6B95-D3(BJ)": 39.8, "PBE0-D3(BJ)": 31.0, "r²SCAN-D4": 24.4}, {"member": "Si(CH3)4 + GeH2 → CH3GeH2Si(CH3)2CH3", "note": "Its own record has doubts.", "ωB97M-V": 71.4, "PW6B95-D3(BJ)": 59.5, "PBE0-D3(BJ)": 49.0, "r²SCAN-D4": 42.8}, {"member": "SiCl(CH3)3 + GeH2 → CH3GeH2SiCl(CH3)CH3", "note": "Its own record has doubts.", "ωB97M-V": 81.1, "PW6B95-D3(BJ)": 67.1, "PBE0-D3(BJ)": 57.0, "r²SCAN-D4": 51.4}, {"member": "SiH(CH3)3 + GeH2 → CH3GeH2SiH(CH3)CH3", "note": "Its own record has doubts.", "ωB97M-V": 63.9, "PW6B95-D3(BJ)": 51.5, "PBE0-D3(BJ)": 39.8, "r²SCAN-D4": 34.1}, {"member": "Sn(CH3)4 + GeH2 → Sn(GeH2CH3)(CH3)3", "note": "Its own record has doubts.", "ωB97M-V": 11.6, "PW6B95-D3(BJ)": -0.1, "PBE0-D3(BJ)": -8.3, "r²SCAN-D4": -17.7}, {"member": "Ta(CH3)3Cl2 + GeH2 → Ta(GeH2CH3)(CH3)2Cl2", "note": "Its own record has doubts.", "ωB97M-V": -14.2, "PW6B95-D3(BJ)": -20.8, "PBE0-D3(BJ)": -18.8, "r²SCAN-D4": -16.5}], "agreement": {"margin": 4.0, "all methods": {"on_each_member's_sign": {"agree": 5, "disagree": 1, "too_close_to_tell": 1}, "on_each_pair's_order": {"agree": 19, "disagree": 1, "too_close_to_tell": 1}}, "PW6B95-D3(BJ) against ωB97M-V": {"on_each_member's_sign": {"agree": 5, "disagree": 0, "too_close_to_tell": 2}, "on_each_pair's_order": {"agree": 21, "disagree": 0}, "mean_difference": -11.7, "mean_absolute_difference_as_percent_of_the_mean_size": 27.4, "mean_absolute_difference_in_changes_between_members_as_percent_of_their_mean_size": 5.1}, "PBE0-D3(BJ) against ωB97M-V": {"on_each_member's_sign": {"agree": 5, "disagree": 1, "too_close_to_tell": 1}, "on_each_pair's_order": {"agree": 20, "disagree": 1}, "mean_difference": -21.2, "mean_absolute_difference_as_percent_of_the_mean_size": 49.6, "mean_absolute_difference_in_changes_between_members_as_percent_of_their_mean_size": 18.7}, "r²SCAN-D4 against ωB97M-V": {"on_each_member's_sign": {"agree": 5, "disagree": 1, "too_close_to_tell": 1}, "on_each_pair's_order": {"agree": 19, "disagree": 1, "too_close_to_tell": 1}, "mean_difference": -27.8, "mean_absolute_difference_as_percent_of_the_mean_size": 65.1, "mean_absolute_difference_in_changes_between_members_as_percent_of_their_mean_size": 27.9}}}]}